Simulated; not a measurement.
{"material": "F-43m GaP(110) on I4/mmm Ca₄P₂O(001)", "family": "junctions of semiconductors and insulators", "design": {"substrate": "Ca4P2O", "film": "GaP", "fit": 1}, "method": "One abrupt interface between two stoichiometric slabs in vacuum, at 0 K, with the film strained to the substrate. Indices are on the axes of each space group's standard setting. Each crystal was relaxed beforehand in r²SCAN+rVV10 in VASP. The learned potential PET-MAD ranked its faces and endings, and with D3 chose the arrangement, and but for magnetic metals and some other magnets set the film's thinning and inner displacements and each slab's far face, which DFT holds as they are. r²SCAN+rVV10 in our DFT code (PAW, 480 eV, dipole correction) relaxed up to 6 Å on each side of the interface, and the same atoms of each slab alone, for up to three pairs of endings. The values are those of the pair with the highest work of separation less the cost of its two cuts, which is the potential's less what the bare slabs gain in DFT. Band edges are those of the unstrained bulk crystals in HSE06, plus any spin–orbit shift from r²SCAN in VASP, lined up by the atoms' potentials in each slab's middle, and followed to the interface along any field there.", "check_against_measurements": {"summary": "The valence offsets were compared with published measurements on 103 pairs, whatever face was measured, and the conduction offsets on 40, many of them derived from measured gaps. They were 0.91 and 0.93 eV off (root mean square). Half of the valence offsets were within 0.38 eV, but 19 missed by over 1 eV, and the worst by 3.9 eV. Sorted afterwards, those with a face that is said to be made neutral by a partly filled plane, or with a warning of a field, did no better than predicting no change, and those with a gap of over 6 eV were about 1.2 eV off. The work and the dipole are unchecked. About a fifth of the library was added after this comparison: most of its magnets, ordered alloys and semimetals, every crystal of over 24 atoms, and those with Pr, Nd or a noble gas.", "properties": {"valence offset": {"bar": "missed, with a mean error in a change of 0.92 eV, against a bar of 0.35 and 1.76 for predicting no change", "least_change_taken_as_resolved": "0.95 eV"}, "conduction offset": {"bar": "missed, with a mean error in a change of 0.70 eV, against a bar of 0.35 and 1.42 for predicting no change", "least_change_taken_as_resolved": "0.95 eV"}}}, "known_limit": "Our DFT code often warns that a k-mesh, which is shifted off Γ, lacks the crystal's symmetry. For 107 bulk crystals with that warning, the HSE06 gaps were within 0.1 eV of VASP's. Its effect on the slabs is untested.", "warnings": ["Nothing tests how far the two crystals would react in time, or whether this interface could be grown. Other faces, endings or oxygen contents can give very different values."], "caution": "Some of these results are doubtful; see the notes after them.", "substrate": {"formula": "Ca4P2O", "space_group": "I4/mmm", "lattice_lengths_A": [4.483, 4.483, 15.008], "face": "(001)", "cells_in_the_ending": 1, "outer_planes_before_relaxing": "Ca, P at 0.6 Å, Ca₂O at 2.6 Å", "on_the_relaxed_bare_face": "each element's outermost atom lies at a depth of 0.0 Å for Ca, 0.4 Å for P and 2.4 Å for O", "hse06_gap_eV": 2.04, "r2scan_rvv10_gap_without_spin_orbit_coupling_eV": 1.58, "spin_orbit_coupling_included": false, "bare_ionisation_energy_eV": 3.97, "bare_electron_affinity_eV": 1.94}, "film": {"formula": "GaP", "space_group": "F-43m", "lattice_lengths_A": [5.434, 5.434, 5.434], "face": "(110)", "cells_in_the_ending": 1, "outer_planes_before_relaxing": "GaP, GaP at 1.9 Å", "on_the_relaxed_bare_face": "each element's outermost atom lies at a depth of 0.0 Å for P and 0.6 Å for Ga", "note": "The lattice lengths are the unstrained crystal's, and the bare levels the strained film's.", "hse06_gap_eV": 2.21, "r2scan_rvv10_gap_without_spin_orbit_coupling_eV": 1.79, "spin_orbit_coupling_included": true, "bare_ionisation_energy_eV": 5.69, "bare_electron_affinity_eV": 3.47}, "fit": "6 cells of GaP(110) on 6 of Ca₄P₂O(001), with [1-1-1] along [010], in 120.6 Å² and 246 atoms; the film is strained by +1.0% and −4.8% in the plane and +1.0% along its normal", "values": {"valence_offset_eV": 0.2, "conduction_offset_eV": 0.37, "work_of_separation_J_per_m2": 0.71, "shortest_distance_across_A": 2.22, "interface_dipole_eV": 1.91, "alignment": "staggered (type II), with the lower conduction edge in Ca₄P₂O and the higher valence edge in GaP"}, "standard_errors": {}, "definitions": {"valence_offset_eV": "The film's valence edge less the substrate's.", "conduction_offset_eV": "The film's conduction edge less the substrate's.", "work_of_separation_J_per_m2": "The energy to part the interface into two relaxed slabs, with the film still strained.", "shortest_distance_across_A": "The shortest distance between an atom of the substrate and one of the film.", "interface_dipole_eV": "How far joining raises the film's levels against the substrate's, from where a common vacuum level puts them."}, "search": ["the learned potential PET-MAD, with D3's dispersion, relaxed 32 placings, and has a work of separation of 0.78 J/m² for this one", "Ca₄P₂O ends, before relaxing and in one cell of its face, in Ca, P at 0.6 Å, Ca₂O at 2.6 Å", "GaP ends, before relaxing and in one cell of its face, in GaP, GaP at 1.9 Å"], "other_endings": [], "bonding": "shortest distance across 2.22 Å (Ga–P, the film's atom first); contacts within 1.17 times their covalent radii and 0.7 Å of both atoms' shortest: Ga–P 3.3 per nm² at 2.22–2.60 Å, P–Ca 8.3 per nm² at 2.74–3.12 Å, Ga–Ca 2.5 per nm² at 3.14–3.27 Å", "structure": {"cell_A": [[8.966, 0.0, 0.0], [0.0, 13.449, 0.0], [0.0, 0.0, 53.76]], "symbols": "Ca P Ca Ca O P Ca Ca P Ca Ca O P Ca Ca P Ca Ca O P Ca Ca P Ca Ca O P Ca Ca P Ca Ca O P Ca Ca P Ca Ca O P Ca Ca P Ca Ca O P Ca Ca P Ca Ca O P Ca Ca P Ca Ca O P Ca Ca P Ca Ca O P Ca Ca P Ca Ca O P Ca Ca P Ca Ca O P Ca Ca P Ca Ca O P Ca Ca P Ca Ca O P Ca Ca P Ca Ca O P Ca Ca P Ca Ca O P Ca Ca P Ca Ca O P Ca Ca P Ca Ca O P Ca Ga P Ga P Ga P Ga P Ga P Ga P Ga P Ga P Ga P Ga P Ga P Ga P Ga P Ga P Ga P Ga P Ga P Ga P Ga P Ga P Ga P Ga P Ga P Ga P Ga P Ga P Ga P Ga P Ga P Ga P Ga P Ga P Ga P Ga P Ga P Ga P Ga P Ga P Ga P Ga P Ga P Ga P Ga P Ga P Ga P Ga P Ga P Ga P Ga P Ga P Ga P Ga P Ga P Ga P Ga P Ga P Ga P Ga P Ga P Ga P", "substrate_atoms": 126, "positions_from_the_learned_potential_A": [[0.0, 0.01, 6.82], [2.24, 2.24, 7.26], [2.24, 13.45, 9.33], [8.96, 2.24, 9.33], [8.96, 13.45, 9.29], [2.24, 2.24, 11.39], [4.48, 4.48, 11.95], [2.24, 2.24, 14.25], [0.0, 0.0, 14.81], [0.0, 2.24, 16.85], [2.24, 0.0, 16.85], [2.24, 2.24, 16.85], [0.0, 0.0, 18.89], [2.24, 2.24, 19.45], [0.0, 0.0, 21.75], [2.24, 2.24, 22.31], [2.25, 13.42, 24.45], [8.93, 2.24, 24.37], [0.04, 13.44, 24.3], [1.88, 2.17, 26.74], [4.63, 3.11, 28.19], [0.0, 4.49, 6.82], [2.24, 6.72, 7.26], [2.24, 4.48, 9.33], [8.96, 6.72, 9.33], [8.96, 4.48, 9.29], [2.24, 6.72, 11.39], [4.48, 8.97, 11.95], [2.24, 6.72, 14.25], [0.0, 4.48, 14.81], [0.0, 6.72, 16.85], [2.24, 4.48, 16.85], [2.24, 6.72, 16.85], [0.0, 4.48, 18.89], [2.24, 6.72, 19.45], [0.0, 4.48, 21.75], [2.24, 6.72, 22.31], [2.21, 4.48, 24.53], [8.95, 6.71, 24.3], [8.9, 4.47, 24.36], [2.05, 6.87, 26.18], [4.96, 9.33, 27.24], [0.0, 8.97, 6.82], [2.24, 11.21, 7.26], [2.24, 8.96, 9.33], [8.96, 11.21, 9.33], [8.96, 8.96, 9.29], [2.24, 11.21, 11.39], [4.48, 13.45, 11.95], [2.24, 11.21, 14.25], [0.0, 8.97, 14.81], [0.0, 11.21, 16.85], [2.24, 8.97, 16.85], [2.24, 11.21, 16.85], [0.0, 8.97, 18.89], [2.24, 11.21, 19.45], [0.0, 8.97, 21.75], [2.24, 11.21, 22.31], [2.32, 9.0, 24.38], [8.94, 11.22, 24.25], [0.03, 8.99, 24.38], [2.73, 11.16, 26.51], [4.79, 13.27, 26.67], [4.49, 0.01, 6.82], [6.72, 2.24, 7.26], [6.72, 13.45, 9.33], [4.48, 2.24, 9.33], [4.48, 13.45, 9.29], [6.72, 2.24, 11.39], [8.97, 4.48, 11.95], [6.72, 2.24, 14.25], [4.48, 0.0, 14.81], [4.48, 2.24, 16.85], [6.72, 0.0, 16.85], [6.72, 2.24, 16.85], [4.48, 0.0, 18.89], [6.72, 2.24, 19.45], [4.48, 0.0, 21.75], [6.72, 2.24, 22.31], [6.75, 0.03, 24.19], [4.46, 2.27, 24.29], [4.48, 13.45, 24.26], [6.59, 2.13, 26.17], [8.52, 4.4, 27.01], [4.49, 4.49, 6.82], [6.72, 6.72, 7.26], [6.72, 4.48, 9.33], [4.48, 6.72, 9.33], [4.48, 4.48, 9.29], [6.72, 6.72, 11.39], [8.97, 8.97, 11.95], [6.72, 6.72, 14.25], [4.48, 4.48, 14.81], [4.48, 6.72, 16.85], [6.72, 4.48, 16.85], [6.72, 6.72, 16.85], [4.48, 4.48, 18.89], [6.72, 6.72, 19.45], [4.48, 4.48, 21.75], [6.72, 6.72, 22.31], [6.64, 4.46, 24.36], [4.46, 6.7, 24.51], [4.42, 4.49, 24.09], [6.82, 6.77, 26.52], [8.9, 9.06, 26.82], [4.49, 8.97, 6.82], [6.72, 11.21, 7.26], [6.72, 8.96, 9.33], [4.48, 11.21, 9.33], [4.48, 8.96, 9.29], [6.72, 11.21, 11.39], [8.97, 13.45, 11.95], [6.72, 11.21, 14.25], [4.48, 8.97, 14.81], [4.48, 11.21, 16.85], [6.72, 8.97, 16.85], [6.72, 11.21, 16.85], [4.48, 8.97, 18.89], [6.72, 11.21, 19.45], [4.48, 8.97, 21.75], [6.72, 11.21, 22.31], [6.74, 8.94, 24.29], [4.57, 11.17, 24.24], [4.54, 8.93, 24.15], [6.87, 11.3, 26.22], [8.76, 13.42, 27.01], [6.39, 3.98, 46.32], [4.21, 3.8, 46.94], [3.62, 4.78, 44.86], [7.3, 2.54, 44.75], [6.61, 3.68, 42.81], [4.31, 3.69, 42.86], [3.63, 4.79, 40.9], [7.31, 2.55, 40.9], [6.61, 3.67, 38.96], [4.32, 3.67, 38.96], [3.63, 4.79, 37.02], [7.31, 2.55, 37.02], [6.61, 3.67, 35.08], [4.32, 3.67, 35.08], [3.67, 4.75, 33.05], [7.34, 2.53, 33.2], [6.66, 3.6, 31.27], [4.35, 3.69, 31.05], [2.66, 6.21, 28.21], [7.46, 2.56, 29.27], [6.39, 10.71, 46.32], [4.21, 10.52, 46.94], [3.62, 11.51, 44.86], [7.3, 9.27, 44.75], [6.61, 10.41, 42.81], [4.31, 10.41, 42.86], [3.63, 11.51, 40.9], [7.31, 9.27, 40.9], [6.61, 10.39, 38.96], [4.32, 10.39, 38.96], [3.63, 11.51, 37.02], [7.31, 9.27, 37.02], [6.61, 10.39, 35.08], [4.32, 10.39, 35.08], [3.63, 11.49, 33.1], [7.25, 9.26, 33.13], [6.5, 10.36, 31.17], [4.2, 10.47, 31.02], [3.2, 11.67, 29.02], [7.22, 9.21, 29.21], [0.41, 6.22, 46.32], [7.19, 6.04, 46.94], [6.61, 7.02, 44.86], [1.32, 4.79, 44.75], [0.63, 5.93, 42.81], [7.29, 5.93, 42.86], [6.61, 7.03, 40.9], [1.33, 4.79, 40.9], [0.64, 5.91, 38.96], [7.31, 5.91, 38.96], [6.61, 7.03, 37.02], [1.33, 4.79, 37.02], [0.64, 5.91, 35.08], [7.31, 5.91, 35.08], [6.61, 7.0, 33.09], [1.36, 4.79, 33.16], [0.6, 5.87, 31.24], [7.27, 5.87, 31.1], [6.6, 6.94, 29.03], [1.21, 4.83, 29.27], [0.41, 12.95, 46.32], [7.19, 12.76, 46.94], [6.61, 0.3, 44.86], [1.32, 11.51, 44.75], [0.63, 12.65, 42.81], [7.29, 12.65, 42.86], [6.61, 0.3, 40.9], [1.33, 11.51, 40.9], [0.64, 12.63, 38.96], [7.31, 12.63, 38.96], [6.61, 0.3, 37.02], [1.33, 11.51, 37.02], [0.64, 12.63, 35.08], [7.31, 12.63, 35.08], [6.58, 0.33, 33.23], [1.34, 11.5, 33.19], [0.61, 12.7, 31.34], [7.28, 12.59, 31.35], [6.47, 0.54, 29.75], [0.94, 11.73, 29.27], [3.4, 8.47, 46.32], [1.22, 8.28, 46.94], [0.63, 9.26, 44.86], [4.31, 7.03, 44.75], [3.62, 8.17, 42.81], [1.32, 8.17, 42.86], [0.64, 9.27, 40.9], [4.32, 7.03, 40.9], [3.63, 8.15, 38.96], [1.33, 8.15, 38.96], [0.64, 9.27, 37.02], [4.32, 7.03, 37.02], [3.63, 8.15, 35.08], [1.33, 8.15, 35.08], [0.59, 9.28, 33.2], [4.32, 7.02, 33.15], [3.66, 8.19, 31.24], [1.35, 8.12, 31.3], [0.36, 9.61, 29.91], [4.31, 7.37, 29.19], [3.4, 1.74, 46.32], [1.22, 1.56, 46.94], [0.63, 2.54, 44.86], [4.31, 0.3, 44.75], [3.62, 1.44, 42.81], [1.32, 1.44, 42.86], [0.64, 2.55, 40.9], [4.32, 0.3, 40.9], [3.63, 1.43, 38.96], [1.33, 1.42, 38.96], [0.64, 2.55, 37.02], [4.32, 0.3, 37.02], [3.63, 1.43, 35.08], [1.33, 1.42, 35.08], [0.66, 2.57, 33.14], [4.3, 0.28, 33.19], [3.67, 1.5, 31.34], [1.38, 1.45, 31.18], [0.96, 2.51, 29.1], [4.24, 0.39, 29.29]], "relaxed_positions_A": [[0.0, 0.01, 6.82], [2.24, 2.24, 7.26], [2.24, 13.45, 9.33], [8.96, 2.24, 9.33], [8.96, 13.45, 9.29], [2.24, 2.24, 11.39], [4.48, 4.48, 11.95], [2.24, 2.24, 14.25], [0.0, 0.0, 14.81], [0.0, 2.24, 16.85], [2.24, 0.0, 16.85], [2.24, 2.24, 16.85], [0.0, 0.0, 18.89], [2.24, 2.24, 19.45], [0.0, 0.0, 21.75], [2.24, 2.24, 22.31], [2.25, 13.43, 24.43], [8.91, 2.24, 24.36], [0.04, 13.44, 24.3], [1.87, 2.18, 26.76], [4.64, 3.09, 28.19], [0.0, 4.49, 6.82], [2.24, 6.72, 7.26], [2.24, 4.48, 9.33], [8.96, 6.72, 9.33], [8.96, 4.48, 9.29], [2.24, 6.72, 11.39], [4.48, 8.97, 11.95], [2.24, 6.72, 14.25], [0.0, 4.48, 14.81], [0.0, 6.72, 16.85], [2.24, 4.48, 16.85], [2.24, 6.72, 16.85], [0.0, 4.48, 18.89], [2.24, 6.72, 19.45], [0.0, 4.48, 21.75], [2.24, 6.72, 22.31], [2.22, 4.46, 24.5], [8.96, 6.71, 24.29], [8.91, 4.47, 24.35], [2.09, 6.84, 26.19], [4.96, 9.3, 27.2], [0.0, 8.97, 6.82], [2.24, 11.21, 7.26], [2.24, 8.96, 9.33], [8.96, 11.21, 9.33], [8.96, 8.96, 9.29], [2.24, 11.21, 11.39], [4.48, 13.45, 11.95], [2.24, 11.21, 14.25], [0.0, 8.97, 14.81], [0.0, 11.21, 16.85], [2.24, 8.97, 16.85], [2.24, 11.21, 16.85], [0.0, 8.97, 18.89], [2.24, 11.21, 19.45], [0.0, 8.97, 21.75], [2.24, 11.21, 22.31], [2.32, 9.0, 24.36], [8.92, 11.22, 24.24], [0.04, 8.99, 24.39], [2.73, 11.15, 26.54], [4.78, 13.27, 26.67], [4.49, 0.01, 6.82], [6.72, 2.24, 7.26], [6.72, 13.45, 9.33], [4.48, 2.24, 9.33], [4.48, 13.45, 9.29], [6.72, 2.24, 11.39], [8.97, 4.48, 11.95], [6.72, 2.24, 14.25], [4.48, 0.0, 14.81], [4.48, 2.24, 16.85], [6.72, 0.0, 16.85], [6.72, 2.24, 16.85], [4.48, 0.0, 18.89], [6.72, 2.24, 19.45], [4.48, 0.0, 21.75], [6.72, 2.24, 22.31], [6.75, 0.03, 24.18], [4.49, 2.27, 24.27], [4.47, 13.45, 24.26], [6.6, 2.12, 26.17], [8.54, 4.41, 26.99], [4.49, 4.49, 6.82], [6.72, 6.72, 7.26], [6.72, 4.48, 9.33], [4.48, 6.72, 9.33], [4.48, 4.48, 9.29], [6.72, 6.72, 11.39], [8.97, 8.97, 11.95], [6.72, 6.72, 14.25], [4.48, 4.48, 14.81], [4.48, 6.72, 16.85], [6.72, 4.48, 16.85], [6.72, 6.72, 16.85], [4.48, 4.48, 18.89], [6.72, 6.72, 19.45], [4.48, 4.48, 21.75], [6.72, 6.72, 22.31], [6.64, 4.45, 24.36], [4.47, 6.7, 24.47], [4.42, 4.49, 24.08], [6.82, 6.78, 26.54], [8.9, 9.06, 26.83], [4.49, 8.97, 6.82], [6.72, 11.21, 7.26], [6.72, 8.96, 9.33], [4.48, 11.21, 9.33], [4.48, 8.96, 9.29], [6.72, 11.21, 11.39], [8.97, 13.45, 11.95], [6.72, 11.21, 14.25], [4.48, 8.97, 14.81], [4.48, 11.21, 16.85], [6.72, 8.97, 16.85], [6.72, 11.21, 16.85], [4.48, 8.97, 18.89], [6.72, 11.21, 19.45], [4.48, 8.97, 21.75], [6.72, 11.21, 22.31], [6.74, 8.94, 24.28], [4.57, 11.18, 24.24], [4.54, 8.94, 24.15], [6.85, 11.29, 26.21], [8.76, 13.42, 27.0], [6.38, 3.99, 46.35], [4.2, 3.8, 46.98], [3.61, 4.79, 44.89], [7.29, 2.55, 44.79], [6.6, 3.69, 42.85], [4.3, 3.69, 42.89], [3.62, 4.79, 40.94], [7.3, 2.55, 40.94], [6.6, 3.67, 39.0], [4.31, 3.67, 39.0], [3.62, 4.79, 37.06], [7.3, 2.55, 37.06], [6.6, 3.67, 35.12], [4.31, 3.67, 35.12], [3.67, 4.74, 33.07], [7.33, 2.54, 33.23], [6.66, 3.61, 31.28], [4.34, 3.7, 31.06], [2.66, 6.19, 28.23], [7.43, 2.59, 29.28], [6.38, 10.71, 46.35], [4.2, 10.53, 46.98], [3.61, 11.51, 44.89], [7.29, 9.27, 44.79], [6.6, 10.41, 42.85], [4.3, 10.42, 42.89], [3.62, 11.52, 40.94], [7.3, 9.28, 40.94], [6.6, 10.4, 39.0], [4.31, 10.4, 39.0], [3.62, 11.52, 37.06], [7.3, 9.28, 37.06], [6.6, 10.4, 35.12], [4.31, 10.4, 35.12], [3.63, 11.5, 33.12], [7.24, 9.27, 33.15], [6.5, 10.37, 31.18], [4.19, 10.48, 31.04], [3.21, 11.66, 29.04], [7.21, 9.21, 29.22], [0.4, 6.23, 46.35], [7.19, 6.05, 46.98], [6.6, 7.03, 44.89], [1.31, 4.79, 44.79], [0.62, 5.93, 42.85], [7.28, 5.93, 42.89], [6.6, 7.03, 40.94], [1.32, 4.79, 40.94], [0.63, 5.91, 39.0], [7.3, 5.91, 39.0], [6.6, 7.03, 37.06], [1.32, 4.79, 37.06], [0.63, 5.91, 35.12], [7.3, 5.91, 35.12], [6.6, 7.0, 33.12], [1.35, 4.8, 33.18], [0.59, 5.87, 31.25], [7.26, 5.88, 31.12], [6.58, 6.94, 29.05], [1.19, 4.84, 29.29], [0.4, 12.95, 46.35], [7.19, 12.77, 46.98], [6.6, 0.3, 44.89], [1.31, 11.52, 44.79], [0.62, 12.66, 42.85], [7.28, 12.66, 42.89], [6.6, 0.31, 40.94], [1.32, 11.52, 40.94], [0.63, 12.64, 39.0], [7.3, 12.64, 39.0], [6.6, 0.31, 37.06], [1.32, 11.52, 37.06], [0.63, 12.64, 35.12], [7.3, 12.64, 35.12], [6.57, 0.34, 33.25], [1.33, 11.51, 33.21], [0.61, 12.71, 31.35], [7.28, 12.6, 31.36], [6.47, 0.56, 29.77], [0.93, 11.74, 29.27], [3.39, 8.47, 46.35], [1.21, 8.29, 46.98], [0.62, 9.27, 44.89], [4.3, 7.03, 44.79], [3.61, 8.17, 42.85], [1.31, 8.17, 42.89], [0.63, 9.28, 40.94], [4.31, 7.03, 40.94], [3.62, 8.16, 39.0], [1.32, 8.15, 39.0], [0.63, 9.28, 37.06], [4.31, 7.03, 37.06], [3.62, 8.16, 35.12], [1.32, 8.15, 35.12], [0.58, 9.29, 33.22], [4.3, 7.03, 33.18], [3.66, 8.2, 31.26], [1.34, 8.12, 31.32], [0.36, 9.63, 29.93], [4.3, 7.39, 29.21], [3.39, 1.75, 46.35], [1.21, 1.56, 46.98], [0.62, 2.55, 44.89], [4.3, 0.31, 44.79], [3.61, 1.45, 42.85], [1.31, 1.45, 42.89], [0.63, 2.55, 40.94], [4.31, 0.31, 40.94], [3.62, 1.43, 39.0], [1.32, 1.43, 39.0], [0.63, 2.55, 37.06], [4.31, 0.31, 37.06], [3.62, 1.43, 35.12], [1.32, 1.43, 35.12], [0.66, 2.57, 33.16], [4.29, 0.29, 33.22], [3.67, 1.5, 31.34], [1.37, 1.46, 31.19], [0.94, 2.52, 29.1], [4.24, 0.39, 29.3]], "largest_force_eV_per_A": 0.044}, "notes_on_the_results": {"warnings": ["The joined cell has rearranged, moving an atom of Ca in Ca₄P₂O by 1.9 Å and an atom of Ga in GaP by 2.0 Å, and another search could end elsewhere.", "The crystals have begun to react or mix, and the values include that. These atoms have lost at least half of their shortest bonds to their own crystal, and are bonded to the other: 1 Ca of Ca₄P₂O (from O to P)."]}, "run_times": ["structure search with the learned potential PET-MAD and D3 (246 atoms): 517 s on 16 vCPUs (AMD EPYC).", "r²SCAN+rVV10 potentials and edges of a bulk crystal in our DFT code, 2 runs (2 to 7 atoms): 3 to 5 s each on 16 vCPUs (AMD EPYC).", "HSE06 band edges of a bulk crystal in our DFT code, 2 runs (2 to 7 atoms): 6 to 8 s each on 16 vCPUs (AMD EPYC, Intel Xeon).", "r²SCAN+rVV10 relaxation of a slab in our DFT code, 3 runs (120 to 246 atoms): 252 to 553 s each on 16 vCPUs (Intel Xeon).", "r²SCAN+rVV10 single point of a slab in our DFT code (246 atoms): 457 s on 60 vCPUs (Intel Xeon).", "r²SCAN+rVV10 single point of a slab in our DFT code, 2 runs (120 to 126 atoms): 93 to 294 s each on 16 vCPUs (Intel Xeon)."]}